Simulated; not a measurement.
{"material": "Pnnm InS(100) on P-4m2 Ga₂AsP(100) [zincblende (110)]", "family": "junctions of semiconductors and insulators", "design": {"substrate": "Ga2AsP", "film": "InS", "fit": 1}, "method": "One abrupt interface between two stoichiometric slabs in vacuum, at 0 K, with the film strained to the substrate. Indices are on the axes of each space group's standard setting. Each crystal was relaxed beforehand in r²SCAN+rVV10 in VASP. The learned potential PET-MAD ranked its faces and endings, and with D3 chose the arrangement, and but for magnetic metals and some other magnets set the film's thinning and inner displacements and each slab's far face, which DFT holds as they are. r²SCAN+rVV10 in our DFT code (PAW, 480 eV, dipole correction) relaxed up to 6 Å on each side of the interface, and the same atoms of each slab alone, for up to three pairs of endings. The values are those of the pair with the highest work of separation less the cost of its two cuts, which is the potential's less what the bare slabs gain in DFT. Band edges are those of the unstrained bulk crystals in HSE06, plus any spin–orbit shift from r²SCAN in VASP, lined up by the atoms' potentials in each slab's middle, and followed to the interface along any field there.", "check_against_measurements": {"summary": "The valence offsets were compared with published measurements on 103 pairs, whatever face was measured, and the conduction offsets on 40, many of them derived from measured gaps. They were 0.91 and 0.93 eV off (root mean square). Half of the valence offsets were within 0.38 eV, but 19 missed by over 1 eV, and the worst by 3.9 eV. Sorted afterwards, those with a face that is said to be made neutral by a partly filled plane, or with a warning of a field, did no better than predicting no change, and those with a gap of over 6 eV were about 1.2 eV off. The work and the dipole are unchecked. About a fifth of the library was added after this comparison: most of its magnets, ordered alloys and semimetals, every crystal of over 24 atoms, and those with Pr, Nd or a noble gas.", "properties": {"valence offset": {"bar": "missed, with a mean error in a change of 0.92 eV, against a bar of 0.35 and 1.76 for predicting no change", "least_change_taken_as_resolved": "0.95 eV"}, "conduction offset": {"bar": "missed, with a mean error in a change of 0.70 eV, against a bar of 0.35 and 1.42 for predicting no change", "least_change_taken_as_resolved": "0.95 eV"}}}, "warnings": ["Under this face, Ga₂AsP's ordered cell has planes with unlike shares of As and P, where a random alloy's are alike. So its bare levels and the values belong to this ordering and ending, and needn't be the alloy's.", "Ga₂AsP is a small ordered cell, which stands for a crystal whose mixed atoms are usually disordered. Its gap and band edges may differ from a random one's by a few tenths of an eV.", "Nothing tests how far the two crystals would react in time, or whether this interface could be grown. Other faces, endings or oxygen contents can give very different values."], "caution": "Some of these results are doubtful; see the notes after them.", "substrate": {"formula": "Ga2AsP", "space_group": "P-4m2", "lattice_lengths_A": [3.912, 3.912, 5.561], "face": "(100)", "cells_in_the_ending": 1, "outer_planes_before_relaxing": "GaP, GaAs at 2.0 Å", "on_the_relaxed_bare_face": "each element's outermost atom lies at a depth of 0.0 Å for P, 0.5 Å for Ga and 2.1 Å for As", "hse06_gap_eV": 1.76, "r2scan_rvv10_gap_without_spin_orbit_coupling_eV": 1.45, "spin_orbit_coupling_included": true, "bare_ionisation_energy_eV": 5.4, "bare_electron_affinity_eV": 3.64}, "film": {"formula": "InS", "space_group": "Pnnm", "lattice_lengths_A": [4.488, 10.7, 3.954], "face": "(100)", "cells_in_the_ending": 1, "outer_planes_before_relaxing": "S, In at 1.6 Å, S at 2.2 Å, In at 2.7 Å (the cut goes through a plane of S₂, and leaves it partly filled, with S)", "on_the_relaxed_bare_face": "each element's outermost atom lies at a depth of 0.0 Å for S and 1.4 Å for In", "note": "The lattice lengths are the unstrained crystal's, and the bare levels the strained film's.", "hse06_gap_eV": 1.89, "r2scan_rvv10_gap_without_spin_orbit_coupling_eV": 1.48, "spin_orbit_coupling_included": true, "bare_ionisation_energy_eV": 7.19, "bare_electron_affinity_eV": 5.3}, "fit": "1 cell of InS(100) on 2 of Ga₂AsP(100), with [001] along [010], in 43.5 Å² and 88 atoms; the film is strained by +4.0% and −1.1% in the plane and −3.4% along its normal", "values": {"valence_offset_eV": -1.54, "conduction_offset_eV": -1.41, "work_of_separation_J_per_m2": 0.65, "shortest_distance_across_A": 2.3, "interface_dipole_eV": 0.25, "alignment": "staggered (type II), with the lower conduction edge in InS and the higher valence edge in Ga₂AsP"}, "standard_errors": {}, "definitions": {"valence_offset_eV": "The film's valence edge less the substrate's.", "conduction_offset_eV": "The film's conduction edge less the substrate's.", "work_of_separation_J_per_m2": "The energy to part the interface into two relaxed slabs, with the film still strained.", "shortest_distance_across_A": "The shortest distance between an atom of the substrate and one of the film.", "interface_dipole_eV": "How far joining raises the film's levels against the substrate's, from where a common vacuum level puts them."}, "search": ["the learned potential PET-MAD, with D3's dispersion, relaxed 32 placings of 2 pairs of endings, and has a work of separation of 0.68 J/m² for this one", "Ga₂AsP ends, before relaxing and in one cell of its face, in GaP, GaAs at 2.0 Å", "InS ends, before relaxing and in one cell of its face, in S, In at 1.6 Å, S at 2.2 Å, In at 2.7 Å (the cut goes through a plane of S₂, and leaves it partly filled, with S)", "Ga₂AsP's indices are on its ordered cell's axes, and its (100) is the (110) face of its parent zincblende"], "other_endings": ["in the same DFT with Ga₂AsP ending in GaAs, GaP at 2.0 Å, which ranks 0.02 J/m² behind: valence offset −1.53 eV, conduction offset −1.40 eV, dipole +0.28 eV and work of separation 0.62 J/m², with a bare ionisation energy of 5.39 eV for Ga₂AsP and S–Ga nearest across (its joined cell's furthest atom, of S, moved 2.46 Å; less sure, for a rearranged joined cell)"], "bonding": "shortest distance across 2.30 Å (S–Ga, the film's atom first); contacts within 1.17 times their covalent radii and 0.7 Å of both atoms' shortest: S–Ga 2.3 per nm² at 2.30 Å, In–P 2.3 per nm² at 2.68 Å", "structure": {"cell_A": [[3.912, 0.0, 0.0], [0.0, 11.122, 0.0], [0.0, 0.0, 60.48]], "symbols": "Ga As Ga P Ga As Ga P Ga As Ga P Ga As Ga P Ga As Ga P Ga As Ga P Ga As Ga P Ga As Ga P Ga As Ga P Ga As Ga P Ga As Ga P Ga As Ga P S In S In In S S In In S S In In S S In In S S In In S S In In S S In In S S In In S S In In S In S", "substrate_atoms": 48, "positions_from_the_learned_potential_A": [[1.96, 4.55, 7.43], [0.0, 0.17, 6.7], [0.01, 1.43, 8.82], [1.96, 2.78, 8.96], [1.96, 4.15, 10.92], [0.0, 0.04, 10.86], [0.0, 1.44, 12.84], [1.96, 2.78, 12.84], [1.96, 4.12, 14.8], [0.0, 0.0, 14.8], [0.0, 1.44, 16.75], [1.96, 2.78, 16.75], [1.96, 4.12, 18.71], [0.0, 0.0, 18.71], [0.0, 1.44, 20.67], [1.96, 2.78, 20.67], [1.96, 4.12, 22.62], [0.0, 0.0, 22.62], [3.91, 1.43, 24.58], [1.95, 2.78, 24.57], [1.95, 4.13, 26.54], [3.9, 11.09, 26.56], [3.9, 1.81, 28.08], [1.94, 2.94, 28.59], [1.96, 10.11, 7.43], [0.0, 5.73, 6.7], [0.01, 7.0, 8.82], [1.96, 8.34, 8.96], [1.96, 9.71, 10.92], [0.0, 5.6, 10.86], [0.0, 7.0, 12.84], [1.96, 8.34, 12.84], [1.96, 9.68, 14.8], [0.0, 5.56, 14.8], [0.0, 7.0, 16.75], [1.96, 8.34, 16.75], [1.96, 9.68, 18.71], [0.0, 5.56, 18.71], [0.0, 7.0, 20.67], [1.96, 8.34, 20.67], [1.96, 9.68, 22.62], [0.0, 5.56, 22.62], [3.91, 7.01, 24.56], [1.95, 8.36, 24.6], [1.95, 9.67, 26.61], [3.91, 5.58, 26.49], [3.91, 7.03, 28.43], [1.95, 8.37, 28.6], [1.95, 0.28, 53.78], [3.91, 11.04, 52.44], [3.91, 8.73, 51.37], [3.91, 2.19, 50.62], [1.95, 8.53, 49.79], [1.95, 3.55, 49.61], [1.95, 11.01, 49.04], [1.94, 5.92, 48.64], [3.9, 0.19, 47.41], [3.9, 5.39, 47.06], [3.9, 8.81, 46.96], [3.91, 2.88, 46.53], [1.95, 8.43, 45.32], [1.95, 3.25, 44.88], [1.94, 10.95, 44.79], [1.94, 5.77, 44.36], [3.9, 0.21, 43.15], [3.9, 5.39, 42.72], [3.9, 8.81, 42.62], [3.91, 2.88, 42.19], [1.95, 8.43, 40.99], [1.95, 3.25, 40.55], [1.94, 10.95, 40.45], [1.94, 5.77, 40.02], [3.9, 0.21, 38.82], [3.9, 5.39, 38.38], [3.9, 8.81, 38.29], [3.91, 2.88, 37.85], [1.95, 8.43, 36.65], [1.95, 3.26, 36.23], [1.94, 10.67, 35.54], [1.95, 5.78, 35.79], [3.89, 0.33, 34.12], [3.91, 5.56, 34.16], [3.9, 10.2, 31.87], [3.91, 3.06, 33.56], [1.95, 8.7, 31.28], [1.95, 3.37, 32.04], [1.95, 5.89, 31.58], [3.91, 5.42, 30.04]], "relaxed_positions_A": [[1.96, 4.55, 7.43], [0.0, 0.17, 6.7], [0.01, 1.43, 8.82], [1.96, 2.78, 8.96], [1.96, 4.15, 10.92], [0.0, 0.04, 10.86], [0.0, 1.44, 12.84], [1.96, 2.78, 12.84], [1.96, 4.12, 14.8], [0.0, 0.0, 14.8], [0.0, 1.44, 16.75], [1.96, 2.78, 16.75], [1.96, 4.12, 18.71], [0.0, 0.0, 18.71], [0.0, 1.44, 20.67], [1.96, 2.78, 20.67], [1.96, 4.12, 22.62], [0.0, 0.0, 22.62], [3.91, 1.43, 24.58], [1.95, 2.78, 24.58], [1.95, 4.13, 26.56], [3.91, 11.08, 26.56], [3.91, 1.81, 28.08], [1.95, 2.92, 28.6], [1.96, 10.11, 7.43], [0.0, 5.73, 6.7], [0.01, 7.0, 8.82], [1.96, 8.34, 8.96], [1.96, 9.71, 10.92], [0.0, 5.6, 10.86], [0.0, 7.0, 12.84], [1.96, 8.34, 12.84], [1.96, 9.68, 14.8], [0.0, 5.56, 14.8], [0.0, 7.0, 16.75], [1.96, 8.34, 16.75], [1.96, 9.68, 18.71], [0.0, 5.56, 18.71], [0.0, 7.0, 20.67], [1.96, 8.34, 20.67], [1.96, 9.68, 22.62], [0.0, 5.56, 22.62], [3.91, 7.01, 24.56], [1.95, 8.35, 24.6], [1.95, 9.67, 26.61], [3.91, 5.58, 26.49], [3.91, 7.02, 28.43], [1.95, 8.37, 28.62], [1.95, 0.29, 53.82], [3.91, 11.05, 52.47], [3.91, 8.74, 51.41], [3.91, 2.2, 50.66], [1.95, 8.54, 49.83], [1.95, 3.56, 49.64], [1.95, 11.02, 49.08], [1.94, 5.92, 48.68], [3.9, 0.2, 47.44], [3.9, 5.4, 47.09], [3.9, 8.82, 47.0], [3.91, 2.88, 46.56], [1.95, 8.44, 45.36], [1.95, 3.26, 44.92], [1.95, 10.96, 44.83], [1.94, 5.78, 44.39], [3.9, 0.22, 43.19], [3.9, 5.4, 42.76], [3.9, 8.82, 42.66], [3.91, 2.88, 42.23], [1.95, 8.44, 41.02], [1.95, 3.26, 40.59], [1.95, 10.96, 40.49], [1.94, 5.78, 40.06], [3.9, 0.22, 38.85], [3.9, 5.4, 38.42], [3.9, 8.82, 38.33], [3.91, 2.88, 37.89], [1.95, 8.44, 36.69], [1.95, 3.28, 36.3], [1.95, 10.69, 35.59], [1.95, 5.8, 35.78], [3.9, 0.31, 34.12], [3.9, 5.55, 34.2], [3.91, 10.26, 31.85], [3.91, 3.04, 33.54], [1.95, 8.74, 31.27], [1.95, 3.41, 32.06], [1.95, 5.93, 31.52], [3.91, 5.38, 30.04]], "largest_force_eV_per_A": 0.009}, "notes_on_the_results": {"warnings": ["InS's bare levels, and so the dipole, are those of its partly filled plane, and may be far from a real surface's. So may the line-up, where the crystals hardly bond.", "The joined cell has rearranged, moving an atom of S in InS by 2.6 Å, and another search could end elsewhere."]}, "run_times": ["structure search with the learned potential PET-MAD and D3 (88 atoms): 243 s on 16 vCPUs (AMD EPYC).", "r²SCAN+rVV10 potentials and edges of a bulk crystal in our DFT code, 2 runs (4 to 8 atoms): 7 to 10 s each on 16 vCPUs (Intel Xeon).", "HSE06 band edges of a bulk crystal in our DFT code, 2 runs (4 to 8 atoms): 6 to 8 s each on 16 vCPUs (AMD EPYC).", "r²SCAN+rVV10 relaxation of a slab in our DFT code, 5 runs (40 to 88 atoms): 34 to 580 s each on 16 vCPUs (AMD EPYC, Intel Xeon).", "r²SCAN+rVV10 single point of a slab in our DFT code, 5 runs (40 to 88 atoms): 29 to 367 s each on 16 vCPUs (AMD EPYC, Intel Xeon)."]}